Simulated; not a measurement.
{"formula": "Y6GeSe4", "space_group": "Cmcm", "property": "magnetic ground state among collinear orders", "method": {"name": "r²SCAN+rVV10", "program": "dft", "known_error": "On metals with no moment on V to Ni or in an f shell in our tests, it told rightly whether a magnet has a net moment or is an antiferromagnet in 4 of 7, gave moments to 7 of 18 that have no magnetic order, and made weak magnets' moments several times too large. Its competing phases and elements may have used any of our builds. Put on one zero, their energies agreed within 0.13 meV per atom in nine of ten, but about one magnetic run in fifty ended in another state."}, "notes": ["The moments are spins alone, and a site's is that within a sphere whose radius is about 0.4 of its atom's shortest bond.", "A label such as Y2 counts that element's sites, in the structure's order."], "caution": "Some of these results are doubtful; see the notes after them.", "values": {"magnetic_order": "ferromagnetic", "kind_of_order_is_decided_in_this_method": false, "net_moment_μB_per_formula_unit": 1.23, "magnetisation_T": 0.053, "site_moments_μB": {"Y2": 0.07, "Y3": 0.09, "Y4": 0.1, "Ge": -0.04}, "spin_polarisation_at_fermi_level_percent": -12, "list_of_orders": [{"order": "parallel spins", "energy_meV_per_magnetic_atom": 0}, {"order": "no moments", "energy_meV_per_magnetic_atom": 4.6}]}, "structure": {"cell": {"a": 4.039, "b": 13.152, "c": 20.411}, "sites": [["Y", "4a", 0, 0, 0], ["Y", "4c", 0, 0.1708, 0.25], ["Y", "8f", 0, 0.2681, 0.5984], ["Y", "8f", 0, 0.4418, 0.1683], ["Ge", "4c", 0, 0.828, 0.25], ["Se", "8f", 0, 0.0841, 0.1253], ["Se", "8f", 0, 0.3574, 0.0371]], "relaxed_in": "r²SCAN+rVV10", "starting_structure": "a guess, made by putting other elements into a known structure and scaling its cell"}, "ground_state": {"method": "r²SCAN+rVV10", "program": "dft", "energy_above_hull_meV_per_atom": 56}, "notes_on_the_results": {"notes": ["By their coarse meshes of k-points, the list's energies can be several meV off.", "The polarisation is averaged over about 0.1 eV, and is negative since it favours the minority spin.", "The magnetic order is undecided, since a rougher run with opposed spins, which are slight within the atomic spheres, ended near or below parallel spins and wasn't followed up. The values are for the lowest of the other states. The pairs that Se bridges at over 140° are Y–Se–Y at 5.74 Å (173°) and 5.90 Å (180°). DFT often gives a metal weak moments that the real one lacks, so this one's may not be real.", "No state is clearly lower than this one, of those found from ten collinear starts. The list's distances and energies, per magnetic atom, are from rougher runs with fewer k-points, on the structure relaxed from parallel spins. With the two compared states relaxed and with the full k-points, the best other state lies 5.7 meV per magnetic atom higher. One rougher run, whose opposed spins are slight within the atomic spheres, ended 1.3 meV per magnetic atom above parallel spins, and isn't counted among the other states. So parallel spins may lead by less or not at all. The atoms that count as magnetic here are 5/6 of the Y."]}}